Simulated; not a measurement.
{"formula": "Hf3RhPd2Ga3", "space_group": "P-6", "property": "Bader charges", "method": {"name": "r²SCAN, with Bader's analysis of the density", "program": "our DFT code", "known_error": "In our tests on over 100 crystals, our DFT code's and VASP's mean charges of an element differed by 0.01 e in the median, and by about 0.3 e at most, in perchlorates, where our DFT code's match a calculation with all the electrons."}, "notes": ["Sites are numbered by element in the order of the structure's list, and are given only where an element's atoms differ by 0.05 e or more.", "A Bader charge is not an oxidation state: in a salt it's usually smaller, and in an alloy it also counts how the atoms share the space.", "Our own script averages the atoms' charges, and gives any maximum of the density on a bond between two like atoms of a non-metal or metalloid to those atoms.", "Electrons between the atoms, as in an electride, count as an atom's unless the density has a maximum there.", "The values leave out spin–orbit coupling."], "values": {"mean_charges_e": {"Hf": 1.69, "Rh": -1.77, "Pd": -1.38, "Ga": -0.18}, "charges_of_unlike_sites_e": {"Pd1": -1.21, "Pd2": -1.55}, "mean_basin_volumes_Å3": {"Hf": 13.8, "Rh": 21.4, "Pd": 20.4, "Ga": 16.1}}, "structure": {"cell": {"a": 7.235, "c": 3.349}, "sites": [["Hf", "3j", 0.3238, 0.0564, 0], ["Rh", "1b", 0, 0, 0.5], ["Pd", "1c", "1/3", "2/3", 0], ["Pd", "1f", "2/3", "1/3", 0.5], ["Ga", "3k", 0.0595, 0.6629, 0.5]], "relaxed_in": "r²SCAN", "starting_structure": "a guess, made by putting other elements into another crystal's structure, and relaxing or resizing it with learned potentials"}, "ground_state": {"method": "r²SCAN", "program": "our DFT code", "energy_above_hull_meV_per_atom": 0, "magnetic_order": "none"}, "run_times": {"this_property": ["Our DFT code, r²SCAN single point with Bader charges (9 atoms, 735 k-points): 60 s on 4 vCPUs (AMD EPYC)."]}}